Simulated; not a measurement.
{"series": "Adsorption of NHx on a free monolayer of MoSe₂", "what_changes": "the number of H", "about": "These values are gathered from the members' own records, and the series may have further members that aren't given here. A pair of members is compared in the methods that have both. The methods disagree on it if two put it in opposite orders, each by more than any stated margin, and it's otherwise too close to tell if one is within that margin. Signs are counted likewise. A percentage is null where the mean size is within the margin. Agreement between methods doesn't show that they're right.", "quantities": [{"quantity": "adsorption energy, in eV", "methods_and_checks": ["Plane-wave PAW DFT, with one adsorbate in a periodic slab's cell. A learned potential proposed the poses, r²SCAN+rVV10 relaxed the best, and the other functionals took its lowest structure, which they relaxed again on metals and left as it was elsewhere, so another form may be lower in them. Each value is for the lowest structure found in which the adsorbate stays whole, counted from the clean slab and the free adsorbate, and is negative for binding. A member that reacted in every start, or in effect in its lowest structure, is missing. Reactions weren't searched for and no barrier was calculated, so a member with no remark on a lower product may be only metastable too. Members can also differ in their cell, as each one's coverage shows, and unlike surfaces in their slab's thickness and in how fully they're ended."], "members": [{"member": "N", "note": "0.7 per nm²; N bonded to the surface's Mo at 2.01 Å, reaching below the outermost atoms; the search also met a lower product of a reaction, at -2.74 eV in r²SCAN+rVV10; its class is unchecked against measurements", "r²SCAN+rVV10": -1.88, "rev-vdW-DF2": -2.42, "RPBE-D3": -1.84, "HSE06-D3": -1.81, "ωB97M-V": -1.61}, {"member": "NH2", "note": "0.7 per nm²; no bond to the surface; its class is unchecked against measurements", "r²SCAN+rVV10": -0.21, "rev-vdW-DF2": -0.28, "RPBE-D3": -0.24, "HSE06-D3": -0.23, "ωB97M-V": -0.17}, {"member": "NH3", "note": "0.7 per nm²; no bond to the surface; its class is unchecked against measurements", "r²SCAN+rVV10": -0.17, "rev-vdW-DF2": -0.16, "RPBE-D3": -0.16, "HSE06-D3": -0.2, "ωB97M-V": -0.19}], "agreement": {"margin": 0.05, "all methods": {"on_each_member's_sign": {"agree": 3, "disagree": 0}, "on_each_pair's_order": {"agree": 2, "disagree": 0, "too_close_to_tell": 1}}, "rev-vdW-DF2 against r²SCAN+rVV10": {"on_each_member's_sign": {"agree": 3, "disagree": 0}, "on_each_pair's_order": {"agree": 2, "disagree": 0, "too_close_to_tell": 1}, "mean_difference": -0.2, "mean_absolute_difference_as_percent_of_the_mean_size": 27.4, "mean_absolute_difference_in_changes_between_members_as_percent_of_their_mean_size": 32.2}, "RPBE-D3 against r²SCAN+rVV10": {"on_each_member's_sign": {"agree": 3, "disagree": 0}, "on_each_pair's_order": {"agree": 2, "disagree": 0, "too_close_to_tell": 1}, "mean_difference": 0.00667, "mean_absolute_difference_as_percent_of_the_mean_size": 3.5, "mean_absolute_difference_in_changes_between_members_as_percent_of_their_mean_size": 4.1}, "HSE06-D3 against r²SCAN+rVV10": {"on_each_member's_sign": {"agree": 3, "disagree": 0}, "on_each_pair's_order": {"agree": 2, "disagree": 0, "too_close_to_tell": 1}, "mean_difference": 0.00667, "mean_absolute_difference_as_percent_of_the_mean_size": 5.3, "mean_absolute_difference_in_changes_between_members_as_percent_of_their_mean_size": 5.8}, "ωB97M-V against r²SCAN+rVV10": {"on_each_member's_sign": {"agree": 3, "disagree": 0}, "on_each_pair's_order": {"agree": 2, "disagree": 0, "too_close_to_tell": 1}, "mean_difference": 0.0967, "mean_absolute_difference_as_percent_of_the_mean_size": 14.6, "mean_absolute_difference_in_changes_between_members_as_percent_of_their_mean_size": 17.0}}}]}